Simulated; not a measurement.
{"title": "Cu dissolved in Ti₃SiC₂", "series": ["Cu in conducting carbides, between the sites", "Cu in conducting carbides, on a metal's site", "Cu in conducting carbides, on a non-metal's site", "Guests in Ti₃SiC₂, between the sites", "Guests in Ti₃SiC₂, on the C site", "Guests in Ti₃SiC₂, on the Si site", "Guests in Ti₃SiC₂, on the Ti site"], "method": "Plane-wave PAW DFT in our DFT code, in a neutral periodic cell of the ideal crystal, of fixed size, at 0 K, with no zero-point energy or spin–orbit coupling. The learned potential PET-OMat-S 1.0 proposed starting structures, and gives none of the values. r²SCAN relaxed them with quicker settings: a 2×2×2 k-mesh, a smearing of 0.2 eV, coarser grids, larger cores for a host's late metals, and plane waves that fade out around 390 eV. r²SCAN's energies are single points at those structures, on a 6×6×4 mesh (interpolated from a coarser one) with that cutoff at 450 eV and a search for lower electronic and magnetic states, and are extrapolated from a smearing of 0.1 eV to none. PBEsol, RPBE and optB86b-vdW gave single points on the coarse mesh, with spin only where r²SCAN has moments and with those structures stretched to each one's own lattice, and take r²SCAN's correction for the mesh.", "definitions": "A solution energy is that of putting one guest atom in the crystal, and is positive where that costs energy. The guest comes from face-centred cubic Cu. A removed host atom joins its own pure element (hexagonal close-packed Ti; diamond-cubic Si; diamond), so energies for different sites aren't for one equilibrium. A relaxation volume is by how much the defect would swell the crystal at a fixed shape (which the bulk modulus also assumes), from the cell's pressure. The strain energy is roughly what that swelling would take off the solution energy, and hasn't been taken off.", "known_errors": "These solution energies haven't been checked against measurements. In tests, a final mesh 1.6 times as dense moved 9 solution energies by 0.03 eV on average (0.9% of their size, and 0.06 eV at most). Cells of twice the size moved 15 solution energies by 0.05 eV on average (1.4% of their size, and 0.19 eV at most). VASP in our DFT code's place moved 9 solution energies by 0.01 eV on average (0.3% of their size, and 0.03 eV at most).", "host": {"name": "Ti₃SiC₂", "structure": "layered MAX phase", "space_group": "P6_3/mmc (194)", "r²SCAN lattice constants, Å": [3.067, 3.067, 17.681], "r²SCAN bulk modulus, GPa": 193, "supercell": "192 sites, at least 12.27 Å from their images", "formation energy, eV per atom": {"r²SCAN": -0.97, "PBEsol": -0.93, "RPBE": -0.86, "optB86b-vdW": -0.93}, "r²SCAN mean Bader charges, e": {"Ti": 1.63, "Si": -1.05, "C": -1.92}}, "sites": {"on the Ti site": {"solution energy, eV": {"against pure Ti": {"r²SCAN": 3.83, "PBEsol": 3.81, "RPBE": 3.59, "optB86b-vdW": 3.75}}, "agreement": "r²SCAN, PBEsol, RPBE and optB86b-vdW put it from 3.59 to 3.83 eV, a spread of 6% of r²SCAN's value.", "in r²SCAN": {"guest's nearest atoms' distances, Å": {"C": [2.11, 2.11, 2.11], "Si": [2.65, 2.65, 2.67]}, "guest's Bader charge, e": 0.39, "guest's Bader volume, Å³": 10.9, "guest's moment, μB": 0.0, "relaxation volume, Å³": -1.3, "those distances in the perfect crystal, Å": {"C": [2.09, 2.09, 2.09], "Si": [2.7, 2.7, 2.7]}, "guest's distance from the site, Å": 0.03, "largest move of a host atom, Å": 0.09, "strain energy of the fixed cell, eV": 0.0, "atoms around the guest (x y z from it, Å)": "C 0.00 -1.81 1.09; C 1.57 0.90 1.09; C -1.57 0.90 1.09; Si -1.45 -0.84 -2.05; Si 0.00 1.68 -2.05; Si 1.48 -0.85 -2.06; Ti -1.52 -0.88 2.35; Ti 0.00 1.75 2.35; Ti 1.52 -0.88 2.35; Ti -1.51 -2.63 -0.02; Ti 1.52 2.62 -0.02; Ti 1.51 -2.63 -0.02; Ti 3.03 0.01 -0.02; Ti -3.03 0.01 -0.02; Ti -1.53 2.62 -0.02", "each Wyckoff site's energy over the lowest, with the quicker settings, eV": [["2a", 2.06], ["4f", 0.0]]}}, "on the Si site": {"solution energy, eV": {"against pure Si": {"r²SCAN": 1.13, "PBEsol": 1.49, "RPBE": 1.1, "optB86b-vdW": 1.29}}, "agreement": "r²SCAN, PBEsol, RPBE and optB86b-vdW put it from 1.10 to 1.49 eV, a spread of 35% of r²SCAN's value.", "in r²SCAN": {"guest's nearest atoms' distances, Å": {"Ti": [2.74, 2.74, 2.74, 2.74, 2.74, 2.74], "Si": [2.83, 2.84, 2.85, 2.85, 2.87, 2.87]}, "guest's Bader charge, e": -0.79, "guest's Bader volume, Å³": 16.7, "guest's moment, μB": 0.0, "relaxation volume, Å³": 2.7, "those distances in the perfect crystal, Å": {"Ti": [2.7, 2.7, 2.7, 2.7, 2.7, 2.7], "Si": [3.07, 3.07, 3.07, 3.07, 3.07, 3.07]}, "guest's distance from the site, Å": 0.01, "largest move of a host atom, Å": 0.23, "strain energy of the fixed cell, eV": 0.0, "atoms around the guest (x y z from it, Å)": "Ti 0.00 -1.74 -2.11; Ti -0.01 -1.74 2.11; Ti 1.51 0.88 2.11; Ti 1.51 0.88 -2.11; Ti -1.52 0.88 -2.11; Ti -1.52 0.88 2.11; Si 1.42 -2.45 0.00; Si 2.84 0.00 0.00; Si -1.42 -2.46 0.00; Si 1.43 2.47 0.00; Si -2.87 0.02 0.00; Si -1.45 2.47 0.00"}}, "on the C site": {"solution energy, eV": {"against pure C": {"r²SCAN": 5.0, "PBEsol": 4.79, "RPBE": 4.63, "optB86b-vdW": 4.73}}, "agreement": "r²SCAN, PBEsol, RPBE and optB86b-vdW put it from 4.63 to 5.00 eV, a spread of 7% of r²SCAN's value.", "in r²SCAN": {"guest's nearest atoms' distances, Å": {"Ti": [2.26, 2.26, 2.26, 2.46, 2.46, 2.46]}, "guest's Bader charge, e": -1.11, "guest's Bader volume, Å³": 15.9, "guest's moment, μB": 0.0, "relaxation volume, Å³": 11.4, "those distances in the perfect crystal, Å": {"Ti": [2.09, 2.09, 2.09, 2.19, 2.19, 2.19]}, "guest's distance from the site, Å": 0.27, "largest move of a host atom, Å": 0.3, "strain energy of the fixed cell, eV": 0.03, "atoms around the guest (x y z from it, Å)": "Ti -1.74 -1.01 -1.01; Ti 0.00 2.02 -1.01; Ti 1.75 -1.01 -1.01; Ti -1.61 0.93 1.61; Ti 0.00 -1.86 1.61; Ti 1.62 0.93 1.61; C -3.08 -0.01 0.26; C -1.53 2.68 0.26; C -1.55 -2.67 0.26; C 1.54 2.68 0.26; C 1.55 -2.67 0.26; C 3.09 -0.01 0.26; C -1.53 -0.89 2.82; C 0.00 1.77 2.82; C 1.54 -0.89 2.82; Si -1.54 0.89 -2.88; Si 0.00 -1.78 -2.89; Si 1.55 0.89 -2.89"}}, "added, as an interstitial": {"solution energy, eV": {"r²SCAN": 0.68, "PBEsol": 0.73, "RPBE": 0.78, "optB86b-vdW": 0.84}, "agreement": "r²SCAN, PBEsol, RPBE and optB86b-vdW put it from 0.68 to 0.84 eV, a spread of 24% of r²SCAN's value.", "in r²SCAN": {"form": "The guest lies off the sites, 1.76 Å from the nearest.", "guest's nearest atoms' distances, Å": {"Si": [2.2, 2.2, 2.2], "Ti": [2.69, 2.69, 2.7, 2.7, 2.71, 2.71]}, "guest's Bader charge, e": -1.08, "guest's Bader volume, Å³": 14.9, "guest's moment, μB": 0.0, "relaxation volume, Å³": 9.6, "atoms around the guest (x y z from it, Å)": "Si -2.06 0.78 0.00; Si 1.73 1.35 0.00; Si 0.38 -2.17 0.00; Ti -1.53 -0.89 2.03; Ti -1.52 -0.89 -2.03; Ti 0.01 1.78 2.03; Ti 0.01 1.78 -2.03; Ti 1.56 -0.88 2.03; Ti 1.56 -0.88 -2.03; C 0.02 0.00 3.15; C 0.02 0.00 -3.15", "strain energy of the fixed cell, eV": 0.02}}}, "run_times": ["r²SCAN relaxation of the perfect supercell, in our DFT code (192 atoms): 189 s on 16 vCPUs (AMD EPYC).", "r²SCAN single points at the full cutoff, on the fine mesh with a search for lower electronic states, and on the coarse mesh, in our DFT code, 7 runs (192 to 193 atoms): 812 to 1,684 s each on 32 vCPUs (AMD EPYC, Intel Xeon).", "single points in PBEsol, RPBE, optB86b-vdW, in our DFT code, 5 runs (192 to 193 atoms): 313 to 1,581 s each on 8 vCPUs (AMD EPYC, Intel Xeon).", "relaxations of a reference crystal or molecule in each functional, in our DFT code, 10 runs (1 to 12 atoms): 5 to 29 s each on 8 vCPUs (AMD EPYC).", "a search for single sites' forms with the learned potential PET-OMat-S 1.0, which only proposes structures, 3 runs (192 atoms): 119 to 372 s each on 4 vCPUs (AMD EPYC).", "r²SCAN relaxations of one site, in our DFT code, 3 runs (192 atoms): 255 to 425 s each on 8 vCPUs (AMD EPYC).", "r²SCAN single points at the full cutoff, on the fine mesh with a search for lower electronic states, and on the coarse mesh, in our DFT code (192 atoms): 60 s on one H200.", "a search for forms and paths with the learned potential PET-OMat-S 1.0, which only proposes structures (193 atoms): 860 s on 8 vCPUs (AMD EPYC).", "a stretch of the search for the lowest path, which is many r²SCAN relaxations and elastic bands, in our DFT code, 6 runs (193 atoms): 2,383 to 5,744 s each on 16 vCPUs (AMD EPYC, Intel Xeon).", "single points in HSE06, in our DFT code (193 atoms): 62 s on one H200."]}